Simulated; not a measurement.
{"subject": "Diffusion of the Si interstitial along the coincidence interface of tetragonal MoSi2(110) with N-terminated TiN(111)", "series": ["Interstitials diffusing along the coincidence interface of tetragonal MoSi2(110) with N-terminated TiN(111), in which the moving element changes", "Diffusion of the Si interstitial along interfaces of MoSi2 (C11b), in which the liner or cap changes"], "method": "Plane-wave PAW r²SCAN, at a cutoff of 510 eV, with no spin–orbit coupling, zero-point energy, tunnelling or entropy. The periodic cell has 141 sites and one defect, 9.0 Å from its images. Its size is fixed, as are the atoms at its second interface, 14.2 Å away through the MoSi2 and 9.4 Å on the other side. The perfect crystal's cell has 81 sites, and meshes that are about as dense. The perfect crystal's lowest form was also relaxed in r²SCAN in a cell of 432 sites. That changes its lowest energy by -0.67 eV in r²SCAN, -0.54 eV in PBEsol and -0.50 eV in RPBE, and the segregation energies count from there. The perfect crystal's barriers are still the smaller cell's. A learned potential proposed the defect's forms and the hops between them, some of several atoms at once, from 4.5 Å into the MoSi2, where heights are negative, to 1.0 Å beyond the interface. An optimiser of ours then relaxed on r²SCAN's forces the forms that might be lowest, and the forms and saddles of the lowest routes, aiming at 0.03 eV/Å, on 6 k-points and with a Gaussian smearing of 0.25 eV. Those runs had no spin. Each relaxed hop was traced from end to end, in steps that move no atom by more than about 1 Å, so a short one may have no points but its ends and its top. No frequencies were calculated. Each energy is a single point on 35 k-points, with a search for lower electronic states, extrapolated from a smearing of 0.15 eV. There the program solves a few k-points and interpolates to the rest, and the search's trials take a coarser mesh. The other methods are such single points on r²SCAN's deciding structures, on 35 k-points, scaled to their own volume of MoSi2: PBEsol (480 eV, lengths × 0.9978) and RPBE (480 eV, lengths × 1.0101). Lengths, charges and moments are r²SCAN's. A route is a chain of hops that carries the defect on without end, at least partly along the named direction, and its migration barrier is its highest point over that defect's lowest form. Forms with Si on the other element's site, beside an extra atom of that, were sought too, and a barrier counts from one if it's lowest. Hops to them weren't sought systematically, though any that turned up count, and that atom wasn't followed away. The clean interface has the crystal's composition, and a strongly bound defect may mean that a real one doesn't. Each migration barrier counts from the lowest state in its own cell, so where the interface binds the mover it can have a higher one than the crystal and still carry more.", "known_errors": "In random cases without a gap, a second search, twice as hard and on another potential, changed the easiest direction's value by 0.03 eV on average (2% of the mean value), and by over 0.1 eV in 4 of 32, and the other direction's by 0.02 eV on average (1% of the mean value), and by over 0.1 eV in 3 of 32. In tests, mostly of metals' grain boundaries, a new search in a cell of about twice the area changed the easiest direction's value by 0.15 eV on average (8% of the mean value), and by over 0.1 eV in 7 of 12, and the other direction's by 0.13 eV on average (6% of the mean value), and by over 0.1 eV in 3 of 11. One ordered boundary or interface at 0 K isn't a real one, which is more disordered and has many routes. In MoSi2 and WSi2 a defect's energy can converge slowly with the cell's size. So a weak binding's sign may differ at a lower coverage. ", "lab_check": "This sort missed its lab check, of activation energies along wires' interfaces. Differences between liners or caps were off by 0.39 eV, or 128% of their measured size. Real liners and caps are often amorphous, and ours are crystals.", "clean_interface": {"method": "r²SCAN", "surface_cells_of_wire_and_partner": [4, 9], "angle_between_their_shortest_lattice_vectors_deg": 0.1, "wire_strain_percent": 0, "partner_principal_strains_percent": [0.9, 0.6], "wire_thickness_A": 14.2, "partner_thickness_A": 9.4, "wire_atoms_in_a_full_layer": 12, "wire_atoms_added_at_the_interface": 6, "wires_outer_layers": [{"atoms": 6, "spacing_from_the_partners_first_layer_A": 0.97}, {"atoms": 12, "spacing_from_the_partners_first_layer_A": 3.25}], "pairs_across_the_interface": {"Mo-N": {"shortest_A": 2.11, "within_2.7_A": {"pairs_per_nm2": 8.5, "mean_A": 2.15}}, "Mo-Ti": {"shortest_A": 2.66, "within_3.77_A": {"pairs_per_nm2": 8.5, "mean_A": 2.81}}, "Si-N": {"shortest_A": 1.81, "within_2.18_A": {"pairs_per_nm2": 16.9, "mean_A": 1.86}}, "Si-Ti": {"shortest_A": 2.41, "within_3.25_A": {"pairs_per_nm2": 14.1, "mean_A": 2.8}}}, "work_of_separation_J_m2": 3.15, "parted_face": "The faces keep the interface's own arrangement or number of atoms, so they aren't both perfect.", "work_of_adhesion_against_a_perfect_face_J_m2": 2.27, "work_of_parting_one_layer_within_the_wire_J_m2": 4.23, "found_by": "learned potentials' searches over translations and the number of the wire's formula units, with the lowest forms relaxed in r²SCAN. The orientation and termination were chosen, and the interface was kept sharp."}, "in_the_perfect_crystal": [{"defect": "the Si interstitial", "searched": {"PET-MAD": {"starts": 91, "forms": 2, "paths": 93}, "r²SCAN": {"forms": 1, "paths": 1, "further_tops_looked_at": 4}}, "forms": [{"form": "A", "atoms_between_sites": ["Si"], "Si_atom_farthest_off_a_site": {"neighbours_A": {"Si": [2.18, 2.18, 2.18, 2.18], "Mo": [2.52, 2.53, 2.53, 2.53]}, "next_atom_beyond_those_A": 3.62, "Voronoi_volume_A3": 10.6, "from_the_nearest_Si_site_A": 1.73}, "host_atoms_well_off_their_sites": 1, "over_the_lowest_form_eV": {"r²SCAN": 0.0}}], "main_hops": [{"hop": 1, "between_forms": ["A", "A"], "atoms_that_move_A": [["Si", 1.35], ["Si", 1.35]], "Si_at_the_top": {"neighbours_A": {"Si": [2.23, 2.23, 2.25, 2.33], "Mo": [2.41, 2.41, 2.52]}, "next_atom_beyond_those_A": 3.04, "Voronoi_volume_A3": 11.7}, "top_over_its_two_ends_eV": {"r²SCAN": [0.42, 0.42]}, "top_over_the_lowest_form_eV": {"r²SCAN": 0.42}}], "lowest_route_in_any_direction": {"hops_in_a_repeat": 1, "repeat_A": 3.2, "highest_hop": 1, "migration_barrier_eV": {"r²SCAN": 0.42, "PBEsol": 0.41, "RPBE": 0.38}}}], "at_the_interface": [{"defect": "the Si interstitial", "searched": {"PET-MAD": {"starts": 341, "forms": 32, "paths": 160}, "r²SCAN": {"forms": 8, "paths": 9, "further_tops_looked_at": 8}}, "forms": [{"form": "A", "atoms_between_sites": ["Si", "Si"], "Si_atom_farthest_off_a_site": {"height_A": -0.24, "neighbours_A": {"N": [1.74]}, "next_atom_beyond_those_A": 2.35, "Voronoi_volume_A3": 12.9, "from_the_nearest_Si_site_A": 1.74, "Bader_charge_e": 0.82}, "host_atoms_well_off_their_sites": 2, "over_the_lowest_form_eV": {"r²SCAN": 0.0}}, {"form": "B", "atoms_between_sites": ["Si", "Si"], "Si_atom_farthest_off_a_site": {"height_A": -0.1, "neighbours_A": {"N": [1.78, 2.07]}, "next_atom_beyond_those_A": 2.45, "Voronoi_volume_A3": 11.9, "from_the_nearest_Si_site_A": 1.94, "Bader_charge_e": 1.24}, "host_atoms_well_off_their_sites": 2, "over_the_lowest_form_eV": {"r²SCAN": 0.09}}, {"form": "C", "atoms_between_sites": ["Si", "Si"], "Si_atom_farthest_off_a_site": {"height_A": -0.34, "neighbours_A": {"N": [1.75]}, "next_atom_beyond_those_A": 2.23, "Voronoi_volume_A3": 14.0, "from_the_nearest_Si_site_A": 1.96, "moment_muB": 0.0}, "host_atoms_well_off_their_sites": 2, "over_the_lowest_form_eV": {"r²SCAN": 0.31}}, {"form": "D", "atoms_between_sites": ["Si", "Si"], "Si_atom_farthest_off_a_site": {"height_A": -0.29, "neighbours_A": {"N": [1.75]}, "next_atom_beyond_those_A": 2.35, "Voronoi_volume_A3": 13.0, "from_the_nearest_Si_site_A": 1.72, "Bader_charge_e": 0.77, "moment_muB": -0.0}, "host_atoms_well_off_their_sites": 2, "over_the_lowest_form_eV": {"r²SCAN": 0.51}}, {"form": "E", "atoms_between_sites": ["Si", "Si"], "Si_atom_farthest_off_a_site": {"height_A": -0.21, "neighbours_A": {"N": [1.75]}, "next_atom_beyond_those_A": 2.3, "Voronoi_volume_A3": 12.8, "from_the_nearest_Si_site_A": 1.64, "Bader_charge_e": 0.81}, "host_atoms_well_off_their_sites": 2, "over_the_lowest_form_eV": {"r²SCAN": 0.54}}, {"form": "F", "atoms_between_sites": ["Si", "Si"], "Si_atom_farthest_off_a_site": {"height_A": -0.22, "neighbours_A": {"N": [1.78]}, "next_atom_beyond_those_A": 2.24, "Voronoi_volume_A3": 12.3, "from_the_nearest_Si_site_A": 1.84, "Bader_charge_e": 0.53}, "host_atoms_well_off_their_sites": 2, "over_the_lowest_form_eV": {"r²SCAN": 0.81}}, {"form": "G", "atoms_between_sites": ["Si", "Si"], "Si_atom_farthest_off_a_site": {"height_A": 0.23, "neighbours_A": {"N": [1.75, 1.87, 1.98]}, "next_atom_beyond_those_A": 2.48, "Voronoi_volume_A3": 11.3, "from_the_nearest_Si_site_A": 1.42, "Bader_charge_e": 1.97, "moment_muB": -0.0}, "host_atoms_well_off_their_sites": 2, "over_the_lowest_form_eV": {"r²SCAN": 0.82}}], "main_hops": [{"hop": 1, "between_forms": ["B", "B"], "atoms_that_move_A": [["Si", 1.19], ["Si", 1.19]], "Si_at_the_top": {"height_A": 0.1, "neighbours_A": {"N": [1.75, 1.86]}, "next_atom_beyond_those_A": 2.4, "Voronoi_volume_A3": 11.8, "Bader_charge_e": 1.63}, "top_over_its_two_ends_eV": {"r²SCAN": [0.35, 0.35]}, "top_over_the_lowest_form_eV": {"r²SCAN": 0.43}}, {"hop": 2, "between_forms": ["E", "B"], "atoms_that_move_A": [["Si", 1.56], ["Si", 1.2], ["Si", 0.92]], "Si_at_the_top": {"height_A": 0.13, "neighbours_A": {"N": [1.74, 1.92]}, "next_atom_beyond_those_A": 2.35, "Voronoi_volume_A3": 11.8, "Bader_charge_e": 1.42}, "top_over_its_two_ends_eV": {"r²SCAN": [0.27, 0.72]}, "top_over_the_lowest_form_eV": {"r²SCAN": 0.81}}], "lowest_route_along_[-111]": {"hops_in_a_repeat": 3, "repeat_A": {"[-111]": 4.54, "the normal to [-111]": 7.84}, "highest_hop": 2, "migration_barrier_eV": {"r²SCAN": 0.81, "PBEsol": 0.83, "RPBE": 0.7}}, "lowest_route_along_the_normal_to_[-111]": {"hops_in_a_repeat": 3, "repeat_A": {"[-111]": 4.54, "the normal to [-111]": 7.84}, "highest_hop": 2, "migration_barrier_eV": {"r²SCAN": 0.81, "PBEsol": 0.83, "RPBE": 0.7}}}], "result": {"in the perfect crystal": {"migration_barrier_eV": {"r²SCAN": 0.42, "PBEsol": 0.41, "RPBE": 0.38}}, "along [-111]": {"migration_barrier_eV": {"r²SCAN": 0.81, "PBEsol": 0.83, "RPBE": 0.7}}, "along the normal to [-111]": {"migration_barrier_eV": {"r²SCAN": 0.81, "PBEsol": 0.83, "RPBE": 0.7}}, "segregation_energy_eV_negative_if_bound": {"r²SCAN": -5.25, "PBEsol": -5.35, "RPBE": -4.94}, "easiest_top_over_the_lowest_state_in_the_perfect_crystal_eV": {"r²SCAN": -4.44, "PBEsol": -4.52, "RPBE": -4.24}, "easiest_direction_less_the_perfect_crystal_eV": {"r²SCAN": 0.39, "PBEsol": 0.42, "RPBE": 0.32}, "agreement": "The methods agree on the sign. In r²SCAN, PBEsol and RPBE the migration barrier is higher along the interface. They span 0.10 eV, or 24% of the largest.", "with_the_segregation_energy_counted": {"about": "That difference plus the segregation energy is the change in the activation energy of the flux that this defect carries, while it's dilute and in equilibrium with the perfect crystal. A strongly bound one soon fills its sites, and then gains less. Another defect may carry more.", "easiest_direction_less_the_perfect_crystal_eV": {"r²SCAN": -4.86, "PBEsol": -4.93, "RPBE": -4.62}, "agreement": "The methods agree on the sign. In r²SCAN, PBEsol and RPBE that flux has a lower activation energy along the interface. They span 0.31 eV, or 6% of the largest."}, "log10_rates": {"about": "The common logarithm of (kT/h) exp(−E/kT), per second, with that migration barrier as E. The prefactor is assumed, and entropies and correlation are left out, so it may be off by a few powers of ten. It's for a defect that is already there.", "at_100_C": {"easiest direction": {"r²SCAN": 2.0, "PBEsol": 1.7, "RPBE": 3.4, "spread": 1.7}, "perfect crystal": {"r²SCAN": 7.2, "PBEsol": 7.4, "RPBE": 7.8, "spread": 0.6}}, "at_400_C": {"easiest direction": {"r²SCAN": 7.1, "PBEsol": 6.9, "RPBE": 7.9, "spread": 1.0}, "perfect crystal": {"r²SCAN": 10.0, "PBEsol": 10.1, "RPBE": 10.3, "spread": 0.3}}}}, "structures": {"of": "the Si interstitial, at the interface, relaxed in r²SCAN", "cell_A": [[9.0347, 0.0, 0.0], [4.4959, 7.8367, 0.0], [1.022, 0.5919, 23.6454]], "interface_at_z_A": 11.82, "symbols": "Mo Mo Mo Mo Ti Ti Ti Ti Ti Ti Ti Ti Ti N N N N N N N N N Si Si Si Si Si Si Si Si Mo Mo Mo Mo Mo Mo Mo Mo Mo Mo Mo Mo Mo Mo Mo Mo Mo Mo Mo Mo N N N N N N N N N Ti Ti Ti Ti Ti Ti Ti Ti Ti N N N N N N N N N Ti Ti Ti Ti Ti Ti Ti Ti Ti N N N N N N N N N Mo Mo Si Si Si Si Si Si Si Si Si Si Si Si Si Si Si Si Si Si Si Si Si Si Si Si Si Si Si Si Si Si Si Si Si Si Si Si Si Si Si Si Si Si Si Si Si", "lowest_form_A": [[4.51, 1.83, 22.25], [9.05, 1.76, 21.85], [6.72, 5.64, 22.26], [11.35, 5.63, 22.25], [7.48, 6.09, 19.26], [4.51, 0.9, 19.25], [5.97, 3.5, 19.18], [10.53, 6.09, 19.25], [7.52, 0.87, 19.2], [9.01, 3.48, 19.15], [4.49, 6.07, 19.18], [1.48, 0.88, 19.15], [2.99, 3.49, 19.2], [9.01, 5.1, 20.23], [10.59, 7.89, 20.31], [7.52, 2.63, 20.37], [12.02, 5.24, 20.22], [13.54, 7.84, 20.37], [10.52, 2.62, 20.31], [6.03, 5.24, 20.21], [7.39, 7.9, 20.23], [4.51, 2.61, 20.22], [6.8, 3.04, 22.03], [4.54, 4.38, 22.4], [11.23, 3.02, 22.0], [9.05, 4.55, 21.96], [8.98, 6.95, 22.47], [6.93, 8.21, 21.96], [13.53, 7.01, 22.03], [11.17, 8.22, 22.04], [9.13, 7.05, 0.82], [4.58, 7.05, 0.74], [6.87, 3.1, 0.74], [2.33, 3.11, 0.82], [10.23, 5.08, 3.04], [5.71, 5.08, 3.04], [7.99, 1.16, 3.02], [3.47, 1.16, 3.04], [2.32, 3.12, 5.3], [6.84, 3.12, 5.29], [4.57, 7.04, 5.28], [9.09, 7.04, 5.3], [3.44, 1.16, 7.57], [7.98, 1.17, 7.55], [5.69, 5.08, 7.52], [10.21, 5.09, 7.57], [9.1, 7.06, 9.74], [4.56, 6.96, 9.76], [6.78, 3.18, 9.76], [2.33, 3.14, 9.81], [4.53, 2.8, 12.96], [5.88, 5.16, 12.97], [7.55, 7.92, 13.16], [7.35, 2.71, 13.11], [9.18, 5.28, 13.04], [10.49, 7.68, 13.13], [10.75, 2.75, 13.13], [12.22, 5.16, 12.98], [13.55, 7.66, 13.14], [3.04, 1.75, 14.42], [4.54, 4.37, 14.46], [6.1, 7.0, 14.31], [6.04, 1.63, 14.24], [7.61, 4.43, 14.27], [9.0, 6.96, 14.42], [9.02, 1.77, 14.17], [10.53, 4.39, 14.38], [12.02, 7.0, 14.32], [4.54, 0.89, 15.52], [6.04, 3.49, 15.51], [7.51, 6.09, 15.54], [7.53, 0.88, 15.46], [9.03, 3.49, 15.48], [10.55, 6.1, 15.54], [1.5, 0.89, 15.48], [3.02, 3.51, 15.55], [4.53, 6.1, 15.52], [7.54, 7.82, 16.73], [4.52, 2.62, 16.75], [6.05, 5.25, 16.73], [10.5, 7.83, 16.74], [7.51, 2.6, 16.67], [9.02, 5.26, 16.74], [13.52, 7.84, 16.69], [10.55, 2.63, 16.69], [12.05, 5.22, 16.76], [9.02, 6.97, 18.0], [6.04, 1.74, 17.95], [7.53, 4.34, 17.93], [12.03, 6.99, 17.95], [9.02, 1.74, 17.94], [10.52, 4.35, 17.94], [6.0, 6.98, 17.93], [3.0, 1.75, 17.94], [4.51, 4.36, 17.97], [9.01, 3.28, 11.94], [1.26, 1.02, 11.87], [6.9, 0.52, 0.71], [4.61, 1.8, 0.77], [2.34, 0.54, 0.76], [9.09, 1.79, 0.65], [9.14, 4.4, 0.76], [6.82, 5.72, 0.86], [4.62, 4.44, 0.82], [11.36, 5.74, 0.77], [12.5, 6.4, 3.0], [10.23, 7.69, 3.04], [7.99, 6.4, 3.04], [5.69, 7.69, 3.01], [10.24, 2.47, 3.02], [7.97, 3.76, 3.02], [5.75, 2.47, 3.0], [3.43, 3.76, 3.03], [4.58, 4.43, 5.29], [11.34, 5.72, 5.29], [9.11, 4.43, 5.29], [6.82, 5.72, 5.28], [2.34, 0.52, 5.28], [9.09, 1.81, 5.29], [6.87, 0.52, 5.28], [4.57, 1.81, 5.28], [5.72, 2.48, 7.53], [3.42, 3.77, 7.57], [10.21, 2.47, 7.6], [7.95, 3.78, 7.56], [7.96, 6.39, 7.52], [5.66, 7.67, 7.51], [12.47, 6.38, 7.55], [10.22, 7.7, 7.54], [6.86, 0.52, 9.81], [4.62, 1.87, 9.77], [8.97, 1.78, 9.9], [9.03, 4.51, 9.82], [6.81, 5.71, 9.74], [4.56, 4.43, 9.77], [11.35, 5.72, 9.84], [4.53, 6.16, 12.13], [9.89, 6.49, 11.98], [3.04, 3.53, 12.15], [6.05, 3.5, 12.13], [2.24, 0.4, 9.69], [3.63, 0.54, 11.58]], "top_of_the_easiest_route_A": [[4.51, 1.83, 22.25], [9.05, 1.76, 21.85], [6.72, 5.64, 22.26], [11.35, 5.63, 22.25], [7.48, 6.09, 19.26], [4.51, 0.9, 19.25], [5.97, 3.5, 19.18], [10.53, 6.09, 19.25], [7.52, 0.87, 19.2], [9.01, 3.48, 19.15], [4.49, 6.07, 19.18], [1.48, 0.88, 19.15], [2.99, 3.49, 19.2], [9.01, 5.1, 20.23], [10.59, 7.89, 20.31], [7.52, 2.63, 20.37], [12.02, 5.24, 20.22], [13.54, 7.84, 20.37], [10.52, 2.62, 20.31], [6.03, 5.24, 20.21], [7.39, 7.9, 20.23], [4.51, 2.61, 20.22], [6.8, 3.04, 22.03], [4.54, 4.38, 22.4], [11.23, 3.02, 22.0], [9.05, 4.55, 21.96], [8.98, 6.95, 22.47], [6.93, 8.21, 21.96], [13.53, 7.01, 22.03], [11.17, 8.22, 22.04], [9.15, 7.06, 0.81], [4.6, 7.05, 0.74], [6.88, 3.11, 0.74], [2.34, 3.11, 0.81], [10.26, 5.09, 3.03], [5.74, 5.08, 3.03], [8.02, 1.17, 3.0], [3.5, 1.16, 3.03], [2.36, 3.13, 5.28], [6.89, 3.13, 5.27], [4.62, 7.06, 5.27], [9.14, 7.05, 5.28], [3.5, 1.18, 7.52], [8.04, 1.18, 7.55], [5.75, 5.09, 7.5], [10.28, 5.08, 7.56], [9.15, 7.07, 9.67], [4.66, 6.99, 9.76], [6.84, 3.19, 9.76], [2.41, 3.09, 9.79], [4.6, 2.71, 12.96], [5.82, 5.13, 12.96], [7.6, 7.79, 13.12], [7.39, 2.75, 13.14], [8.96, 5.41, 13.13], [10.35, 7.77, 13.22], [10.74, 2.61, 13.18], [12.1, 5.33, 12.93], [13.54, 7.65, 13.17], [3.02, 1.66, 14.45], [4.48, 4.35, 14.42], [6.1, 6.99, 14.28], [6.02, 1.64, 14.26], [7.6, 4.45, 14.28], [9.0, 6.95, 14.58], [9.01, 1.73, 14.15], [10.48, 4.36, 14.3], [11.93, 7.03, 14.27], [4.53, 0.9, 15.58], [5.98, 3.5, 15.5], [7.47, 6.07, 15.58], [7.52, 0.88, 15.46], [9.02, 3.47, 15.46], [10.55, 6.07, 15.55], [1.48, 0.86, 15.49], [2.99, 3.48, 15.52], [4.49, 6.07, 15.51], [7.51, 7.81, 16.78], [4.5, 2.62, 16.76], [6.01, 5.24, 16.74], [10.5, 7.85, 16.76], [7.49, 2.6, 16.67], [9.01, 5.23, 16.76], [13.5, 7.82, 16.68], [10.53, 2.62, 16.68], [12.02, 5.21, 16.74], [9.02, 6.96, 18.02], [6.03, 1.74, 17.95], [7.51, 4.34, 17.94], [12.03, 6.98, 17.95], [9.0, 1.74, 17.93], [10.52, 4.34, 17.94], [5.98, 6.98, 17.94], [2.98, 1.75, 17.95], [4.49, 4.36, 17.97], [9.14, 3.33, 11.88], [1.36, 0.9, 11.88], [6.92, 0.53, 0.7], [4.62, 1.81, 0.76], [2.36, 0.54, 0.76], [9.1, 1.8, 0.65], [9.15, 4.41, 0.76], [6.84, 5.72, 0.85], [4.64, 4.44, 0.81], [11.38, 5.74, 0.76], [12.54, 6.41, 3.0], [10.26, 7.7, 3.03], [8.02, 6.41, 3.03], [5.72, 7.7, 3.0], [10.27, 2.48, 3.02], [8.0, 3.76, 3.0], [5.78, 2.48, 3.0], [3.46, 3.77, 3.02], [4.63, 4.44, 5.27], [11.38, 5.74, 5.26], [9.15, 4.44, 5.27], [6.87, 5.74, 5.26], [2.38, 0.53, 5.27], [9.14, 1.82, 5.28], [6.92, 0.53, 5.26], [4.62, 1.82, 5.27], [5.77, 2.49, 7.53], [3.48, 3.77, 7.53], [10.27, 2.47, 7.58], [8.01, 3.78, 7.53], [8.01, 6.4, 7.51], [5.75, 7.7, 7.54], [12.56, 6.4, 7.49], [10.28, 7.73, 7.52], [6.89, 0.57, 9.85], [4.67, 1.78, 9.74], [2.46, 0.4, 9.78], [9.06, 1.77, 9.9], [9.04, 4.54, 9.77], [6.88, 5.75, 9.74], [4.64, 4.44, 9.71], [11.44, 5.92, 9.67], [4.54, 6.18, 12.12], [9.01, 7.09, 12.15], [6.11, 3.5, 12.12], [1.96, 4.88, 11.6], [3.19, 2.57, 11.95]]}, "run_times": ["search for forms and paths on the learned potential PET-MAD (142 atoms): 4,270 s on 16 vCPUs (AMD EPYC).", "r²SCAN relaxations of forms, paths and saddles in the DFT code, 23 runs (82 to 142 atoms): 210 to 3,704 s each on 8 vCPUs (AMD EPYC, Intel Xeon).", "search for forms and paths on the learned potential PET-MAD, 14 runs (82 to 142 atoms): 2 to 678 s each on 8 vCPUs (AMD EPYC, Intel Xeon).", "r²SCAN single point, with a search for lower electronic states, in the DFT code, 10 runs (141 to 142 atoms): 32 to 63 s each on one H200.", "PBEsol stresses of the perfect crystal, for its lattice, in the DFT code (3 atoms): 20 s on 16 vCPUs (AMD EPYC).", "PBEsol single point, with a search for lower electronic states, in the DFT code, 3 runs (141 to 142 atoms): 20 to 22 s each on one H200.", "RPBE stresses of the perfect crystal, for its lattice, in the DFT code (3 atoms): 19 s on 16 vCPUs (AMD EPYC).", "RPBE single point, with a search for lower electronic states, in the DFT code, 3 runs (141 to 142 atoms): 21 to 22 s each on one H200.", "r²SCAN single point, with a search for lower electronic states, in the DFT code, 5 runs (81 to 82 atoms): 231 to 434 s each on 8 vCPUs (AMD EPYC, Intel Xeon).", "PBEsol single point, with a search for lower electronic states, in the DFT code, 5 runs (81 to 82 atoms): 78 to 184 s each on 8 vCPUs (AMD EPYC, Intel Xeon).", "RPBE single point, with a search for lower electronic states, in the DFT code, 5 runs (81 to 82 atoms): 99 to 190 s each on 8 vCPUs (AMD EPYC).", "r²SCAN relaxation (82 atoms): 74 s on 8 vCPUs (AMD EPYC).", "rev-vdW-DF2 stresses of the perfect crystal, for its lattice, in the DFT code (3 atoms): 36 s on 16 vCPUs (Intel Xeon).", "rev-vdW-DF2 single point, with a search for lower electronic states, in the DFT code, 2 runs (81 to 82 atoms): 112 to 113 s each on 8 vCPUs (AMD EPYC).", "r²SCAN relaxation (433 atoms): 16 s on one H100.", "r²SCAN single point, with a search for lower electronic states, in the DFT code, 2 runs (432 to 433 atoms): 57 to 69 s each on one H100.", "PBEsol single point, with a search for lower electronic states, in the DFT code, 2 runs (432 to 433 atoms): 20 to 35 s each on one H100.", "RPBE single point, with a search for lower electronic states, in the DFT code, 2 runs (432 to 433 atoms): 19 to 32 s each on one H100.", "rev-vdW-DF2 single point, with a search for lower electronic states, in the DFT code, 2 runs (432 to 433 atoms): 23 to 34 s each on one H100."]}